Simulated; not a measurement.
{"series": "Wet etching of Ga(OH)₂(H₂O)–AsH₂ by water", "what_changes": "the number of explicit waters", "about": "These values are gathered from the members' own records, and the series may have further members that aren't given here. A pair of members is compared in the methods that have both. The methods disagree on it if two put it in opposite orders, each by more than any stated margin, and it's otherwise too close to tell if one is within that margin. Signs are counted likewise. A percentage is null where the mean size is within the margin. Agreement between methods doesn't show that they're right.", "quantities": [{"quantity": "the free-energy barrier at 25 °C, in kJ/mol, as the largest rise from the separate reactants, their complex or an intermediate", "methods_and_checks": ["Each cluster is a free molecule, whose name gives the bond that breaks after a dash, or as atoms 1 and 2 of its SMILES, and one step's rate isn't a film's etch rate. The functionals' values are def2-TZVPD single points by PySCF 2.15.1, in SMD water unless another continuum is named, on B3LYP-D4's structures, which a learned potential proposed, and with B3LYP-D4's vibrations. Any CCSD(T) is Psi4 1.11's DLPNO, with MP2's correction to the basis limit and ωB97M-V's solvation. The separate reactants are the cluster alone, and the etchant with its waters, each at 1 mol/L but for water, which is pure. Every method's barrier is along the path whose top is the lowest found by ωB97M-V, though it may start from a minimum beside that path, and every method's highest free energy is on that same path, which needn't be the lowest by the other methods. These calculations missed their check against measurements. ωB97M-V's barriers are 13 kJ/mol (17%) off on average for molecules in water, and order 49 of 53 clearly different pairs rightly, but its differences are about as far off as the measured ones are large. Against films' etch rates it's 27 kJ/mol (30%) off for Si, Ge and their compounds, and 44 (54%) too low for metals' oxides. It orders only 24 of 35 clear pairs of films rightly, and wrongly makes nitride faster than silica in dilute HF, and Ge slower than Si in H₂O₂.", "A metal starts with at most four neighbours here, fewer than it has in many solids, and so may react far more easily than its film. Its levels include its uptake of water, which is taken to be fast, so they aren't like for like with a nonmetal's. It can take up only the case's own few waters, which it shares with any second metal, so it may still have too few."], "members": [{"member": "no further water molecules", "note": "Hydrolysis.", "ωB97M-V": 98.1, "PBE0-D3(BJ)": 81.9, "r²SCAN-D4": 76.3, "LC-ωPBE-D3(BJ)": 84.0, "CCSD(T)": 107.4, "ωB97M-V in C-PCM": 103.3}, {"member": "1 further water molecule", "note": "Hydrolysis.", "ωB97M-V": 83.4, "PBE0-D3(BJ)": 66.7, "r²SCAN-D4": 64.0, "LC-ωPBE-D3(BJ)": 68.0, "ωB97M-V in C-PCM": 91.2}, {"member": "2 further water molecules", "note": "Hydrolysis.", "ωB97M-V": 80.6, "PBE0-D3(BJ)": 69.3, "r²SCAN-D4": 66.4, "LC-ωPBE-D3(BJ)": 65.0, "ωB97M-V in C-PCM": 91.6}, {"member": "3 further water molecules", "note": "Hydrolysis.", "ωB97M-V": 77.1, "PBE0-D3(BJ)": 65.4, "r²SCAN-D4": 63.6, "LC-ωPBE-D3(BJ)": 61.4, "CCSD(T)": 86.8, "ωB97M-V in C-PCM": 90.3}, {"member": "4 further water molecules", "note": "Hydrolysis.", "ωB97M-V": 81.2, "PBE0-D3(BJ)": 71.9, "r²SCAN-D4": 69.3, "LC-ωPBE-D3(BJ)": 66.6, "ωB97M-V in C-PCM": 95.8}, {"member": "6 further water molecules", "note": "Hydrolysis.", "ωB97M-V": 78.7, "PBE0-D3(BJ)": 69.6, "r²SCAN-D4": 67.7, "LC-ωPBE-D3(BJ)": 60.4, "ωB97M-V in C-PCM": 95.2}], "agreement": {"margin": 4.0, "all methods": {"on_each_member's_sign": {"agree": 6, "disagree": 0}, "on_each_pair's_order": {"agree": 6, "disagree": 0, "too_close_to_tell": 9}}, "PBE0-D3(BJ) against ωB97M-V": {"on_each_member's_sign": {"agree": 6, "disagree": 0}, "on_each_pair's_order": {"agree": 6, "disagree": 0, "too_close_to_tell": 9}, "mean_difference": -12.4, "mean_absolute_difference_as_percent_of_the_mean_size": 14.9, "mean_absolute_difference_in_changes_between_members_as_percent_of_their_mean_size": 49.4}, "r²SCAN-D4 against ωB97M-V": {"on_each_member's_sign": {"agree": 6, "disagree": 0}, "on_each_pair's_order": {"agree": 6, "disagree": 0, "too_close_to_tell": 9}, "mean_difference": -15.3, "mean_absolute_difference_as_percent_of_the_mean_size": 18.4, "mean_absolute_difference_in_changes_between_members_as_percent_of_their_mean_size": 64.5}, "LC-ωPBE-D3(BJ) against ωB97M-V": {"on_each_member's_sign": {"agree": 6, "disagree": 0}, "on_each_pair's_order": {"agree": 8, "disagree": 0, "too_close_to_tell": 7}, "mean_difference": -15.6, "mean_absolute_difference_as_percent_of_the_mean_size": 18.8, "mean_absolute_difference_in_changes_between_members_as_percent_of_their_mean_size": 20.5}, "ωB97M-V in C-PCM against ωB97M-V": {"on_each_member's_sign": {"agree": 6, "disagree": 0}, "on_each_pair's_order": {"agree": 6, "disagree": 0, "too_close_to_tell": 9}, "mean_difference": 11.4, "mean_absolute_difference_as_percent_of_the_mean_size": 13.7, "mean_absolute_difference_in_changes_between_members_as_percent_of_their_mean_size": 66.1}, "CCSD(T) against ωB97M-V": {"on_each_member's_sign": {"agree": 2, "disagree": 0}, "on_each_pair's_order": {"agree": 1, "disagree": 0}, "mean_difference": 9.5, "mean_absolute_difference_as_percent_of_the_mean_size": 10.8, "mean_absolute_difference_in_changes_between_members_as_percent_of_their_mean_size": 1.9}}}, {"quantity": "the path's highest free energy above the separate reactants at 25 °C, in kJ/mol", "methods_and_checks": ["Each cluster is a free molecule, whose name gives the bond that breaks after a dash, or as atoms 1 and 2 of its SMILES, and one step's rate isn't a film's etch rate. The functionals' values are def2-TZVPD single points by PySCF 2.15.1, in SMD water unless another continuum is named, on B3LYP-D4's structures, which a learned potential proposed, and with B3LYP-D4's vibrations. Any CCSD(T) is Psi4 1.11's DLPNO, with MP2's correction to the basis limit and ωB97M-V's solvation. The separate reactants are the cluster alone, and the etchant with its waters, each at 1 mol/L but for water, which is pure. Every method's barrier is along the path whose top is the lowest found by ωB97M-V, though it may start from a minimum beside that path, and every method's highest free energy is on that same path, which needn't be the lowest by the other methods. These calculations missed their check against measurements. ωB97M-V's barriers are 13 kJ/mol (17%) off on average for molecules in water, and order 49 of 53 clearly different pairs rightly, but its differences are about as far off as the measured ones are large. Against films' etch rates it's 27 kJ/mol (30%) off for Si, Ge and their compounds, and 44 (54%) too low for metals' oxides. It orders only 24 of 35 clear pairs of films rightly, and wrongly makes nitride faster than silica in dilute HF, and Ge slower than Si in H₂O₂.", "A metal starts with at most four neighbours here, fewer than it has in many solids, and so may react far more easily than its film. Its levels include its uptake of water, which is taken to be fast, so they aren't like for like with a nonmetal's. It can take up only the case's own few waters, which it shares with any second metal, so it may still have too few."], "members": [{"member": "no further water molecules", "ωB97M-V": 98.1, "PBE0-D3(BJ)": 81.9, "r²SCAN-D4": 76.3, "LC-ωPBE-D3(BJ)": 84.0, "CCSD(T)": 107.4, "ωB97M-V in C-PCM": 103.3}, {"member": "1 further water molecule", "ωB97M-V": 83.4, "PBE0-D3(BJ)": 65.1, "r²SCAN-D4": 60.1, "LC-ωPBE-D3(BJ)": 68.0, "ωB97M-V in C-PCM": 87.1}, {"member": "2 further water molecules", "ωB97M-V": 80.6, "PBE0-D3(BJ)": 60.2, "r²SCAN-D4": 54.5, "LC-ωPBE-D3(BJ)": 65.0, "ωB97M-V in C-PCM": 80.3}, {"member": "3 further water molecules", "ωB97M-V": 76.9, "PBE0-D3(BJ)": 57.2, "r²SCAN-D4": 51.8, "LC-ωPBE-D3(BJ)": 61.0, "CCSD(T)": 86.8, "ωB97M-V in C-PCM": 79.2}, {"member": "4 further water molecules", "ωB97M-V": 76.4, "PBE0-D3(BJ)": 56.9, "r²SCAN-D4": 51.0, "LC-ωPBE-D3(BJ)": 59.6, "ωB97M-V in C-PCM": 80.6}, {"member": "6 further water molecules", "ωB97M-V": 72.3, "PBE0-D3(BJ)": 50.8, "r²SCAN-D4": 46.3, "LC-ωPBE-D3(BJ)": 53.2, "ωB97M-V in C-PCM": 74.5}], "agreement": {"margin": 4.0, "all methods": {"on_each_member's_sign": {"agree": 6, "disagree": 0}, "on_each_pair's_order": {"agree": 11, "disagree": 0, "too_close_to_tell": 4}}, "PBE0-D3(BJ) against ωB97M-V": {"on_each_member's_sign": {"agree": 6, "disagree": 0}, "on_each_pair's_order": {"agree": 11, "disagree": 0, "too_close_to_tell": 4}, "mean_difference": -19.3, "mean_absolute_difference_as_percent_of_the_mean_size": 23.7, "mean_absolute_difference_in_changes_between_members_as_percent_of_their_mean_size": 21.5}, "r²SCAN-D4 against ωB97M-V": {"on_each_member's_sign": {"agree": 6, "disagree": 0}, "on_each_pair's_order": {"agree": 11, "disagree": 0, "too_close_to_tell": 4}, "mean_difference": -24.6, "mean_absolute_difference_as_percent_of_the_mean_size": 30.3, "mean_absolute_difference_in_changes_between_members_as_percent_of_their_mean_size": 19.5}, "LC-ωPBE-D3(BJ) against ωB97M-V": {"on_each_member's_sign": {"agree": 6, "disagree": 0}, "on_each_pair's_order": {"agree": 12, "disagree": 0, "too_close_to_tell": 3}, "mean_difference": -16.2, "mean_absolute_difference_as_percent_of_the_mean_size": 19.9, "mean_absolute_difference_in_changes_between_members_as_percent_of_their_mean_size": 19.2}, "ωB97M-V in C-PCM against ωB97M-V": {"on_each_member's_sign": {"agree": 6, "disagree": 0}, "on_each_pair's_order": {"agree": 11, "disagree": 0, "too_close_to_tell": 4}, "mean_difference": 2.88, "mean_absolute_difference_as_percent_of_the_mean_size": 3.7, "mean_absolute_difference_in_changes_between_members_as_percent_of_their_mean_size": 22.7}, "CCSD(T) against ωB97M-V": {"on_each_member's_sign": {"agree": 2, "disagree": 0}, "on_each_pair's_order": {"agree": 1, "disagree": 0}, "mean_difference": 9.6, "mean_absolute_difference_as_percent_of_the_mean_size": 11.0, "mean_absolute_difference_in_changes_between_members_as_percent_of_their_mean_size": 2.8}}}]}